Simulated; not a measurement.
{"formula": "FrBi(SO4)2", "space_group": "R-3", "property": "orbital make-up of the electronic states", "method": {"name": "r²SCAN, with Löwdin's projections of the states", "program": "our DFT code", "known_error": "In our tests on 61 crystals, our DFT code and VASP agreed within 0.05 eV on a centre and 1 point on a share nine times in ten, but another choice of orbitals often changes a share by 10 to 60% of itself, and typically moves a centre by 0.1 eV, or by 0.3 for an early metal's d and 0.7 for a metal's p."}, "notes": ["Our DFT code projects the states on free atoms' orbitals, made orthogonal by Löwdin's method, and our own script averages over energy, so counts and shares are approximate.", "A shell's centre is the mean energy of the middle 80% of its filled states, over all its element's atoms, and its marks are the means around their 10% and 90% points. Its count includes its share of the bonds, so a formally empty shell has one too.", "What a shell has below the lowest energy that is counted, as in the 2s bands of N, O and F, is left out, so its count can be short.", "Energies are from the valence-band top, and states are counted down to −12 eV, or −17 for Bi 6s. A shell may have gaps between its marks, so its centre is a mean and needn't be a level. Weight in a distant band can pull a mark far out, and the centre too.", "The shares of the highest filled and the lowest empty state are means over any states that are degenerate with them. Those within 0.3 eV can differ, since a flatter band nearby can outweigh that state.", "The rest of the states lies in shells that aren't named, such as most elements' outer s, or in no orbital, as between the atoms. Most metals' empty p shells aren't projected on, so their neighbours' counts and shares take in part of that weight.", "These states are calculated without spin–orbit coupling, which would split Bi 6p.", "The remaining notes are on the crystal's structure and ground state.", "Nearly all the compounds of Fr from which the hull is built are copies of like elements' compounds, so a missing competing phase is likelier than usual.", "With spin–orbit coupling a gap in r²SCAN is usually too narrow, so it needn't be nearer the real one than the gap without."], "values": {"filled_shells": {"Bi 6s": {"electrons_per_atom": 1.9, "centre_eV": -8.04, "lower_mark_eV": -11.1, "upper_mark_eV": -0.9}, "Bi 6p": {"electrons_per_atom": 1.1, "centre_eV": -5.36, "lower_mark_eV": -9.0, "upper_mark_eV": -1.7}, "S 3p": {"electrons_per_atom": 1.2, "centre_eV": -6.08, "lower_mark_eV": -7.2, "upper_mark_eV": -3.7}, "O 2p": {"electrons_per_atom": 4.9, "centre_eV": -2.9, "lower_mark_eV": -7.1, "upper_mark_eV": -0.5}}, "shares_within_0.3_eV_of_the_valence_band_top_percent": {"O 2p": 88, "Bi 6s": 9, "the rest": 3}, "shares_within_0.3_eV_of_the_conduction_band_bottom_percent": {"Bi 6p": 66, "O 2p": 12, "S 3p": 3, "the rest": 19}, "shares_of_the_highest_filled_state_percent": {"O 2p": 88, "Bi 6s": 9, "the rest": 3}, "shares_of_the_lowest_empty_state_percent": {"Bi 6p": 55, "O 2p": 10, "S 3p": 1, "the rest": 34}}, "structure": {"cell": {"a": 5.191, "c": 27.11}, "sites": [["Fr", "3a", 0, 0, 0], ["Bi", "3b", 0, 0, 0.5], ["S", "6c", 0, 0, 0.2371], ["O", "6c", 0, 0, 0.2906], ["O", "18f", 0.003, 0.2715, 0.218]], "relaxed_in": "r²SCAN", "starting_structure": "a guess, made by putting other elements into another crystal's structure, with its cell estimated from like compounds, by learned potentials and a fit to DFT's volumes"}, "ground_state": {"method": "r²SCAN", "program": "our DFT code", "energy_above_hull_meV_per_atom": 0, "magnetic_order": "none"}, "notes_on_the_results": {"notes": ["The remaining notes are on the crystal's structure and ground state.", "Without spin–orbit coupling, a wide gap in r²SCAN of an oxide of Bi is typically within about 10% of the measured edge of absorption."]}, "run_times": {"this_property": ["Our DFT code, r²SCAN single point with density of states (12 atoms, 6×6×6 k-mesh, 13×13×13 k-mesh for the density of states): 45 s on 16 vCPUs (Intel Xeon)."]}}